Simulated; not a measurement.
{"property": "nucleation of a metal on a surface: a small cluster, flat against heaped", "metal": "Sn", "atoms": 5, "substrate": "Ta(110)", "series": ["Sn clusters on Ta(110), by the number of atoms", "Clusters of 5 atoms on Ta(110), by the metal", "Clusters of 5 Sn atoms, by the substrate"], "slab": "The slab was cut from the bulk crystal, and its lowest 48 atoms are held. Its cell has 96 atoms.", "method": "Plane-wave PAW DFT, with a dipole correction, a 3×3 k-mesh and 0.15 eV of Gaussian smearing, from which the energies are extrapolated to none. r²SCAN+rVV10 (cutoff 450 eV) chose the structures. RPBE (420 eV) and PBEsol (420 eV) relaxed those again wherever they give a value, with no wider search. Each of these has its own lattice constant. In the DFT code each final energy had a search for lower electronic states with collinear spins, which doesn't try every magnetic order. There is no spin–orbit, zero-point or thermal term, and no vibrations were calculated. The free atom is in each method's lowest state, which needn't be the real atom's.", "search": "The learned potentials PET-MAD-S v1.6.0 and PET-OMat-S v1.0.0 (with D3) relaxed 200 random, grown and altered starts, and any that split or came within 4.3 Å of its periodic image was dropped. r²SCAN+rVV10 at 450 eV on a 2×2 k-mesh shifted off Γ began to relax 15 of their low structures, and went on with 4, of which 3 had the full settings. A potential also chose some of the relaxations' steps, but every structure here ends on DFT's own forces (at most 0.06 eV/Å, or 0.08 in the other relaxed methods).", "definitions": "A cluster is heaped if an atom sits on top of others, or stands over 1.2 Å above one and clearly further from the slab, so an upright one counts. Any other is called flat, and can be tilted, puckered or even three-dimensional. Either may be a saddle. One under which a bond of the slab has parted counts apart, as reacted. Reactions, alloying and defects weren't searched for. But for their difference, the energies are of the lower of flat and heaped, and a positive binding is a gain.", "known_errors": "This method missed our own marks against measurements. In r²SCAN+rVV10, dimers' binding on metals had a median error of 47% (0.09 eV; always guessing the measured median gives 34%), too strong in 6 of 14, with the right sign in 10 of 11 changes over 0.1 eV. Lone atoms' binding, nearly all on metals, had a median error of 26% (0.53 eV; always guessing the measured median gives 15%), too strong in 21 of 26, with the right sign in 48 of 62 changes over 0.1 eV. Whether the flat cluster of six is the lower gave the observed wetting in 50 of 59 pairs, and wrongly said 'wets' in 9 and 'does not wet' in 0, while guessing that metals alone are wetted gets 50. No nitride, silica or passivated face was among these. A search of twice the effort from another seed, on 25 random pairs of this sort, ended over 0.1 eV lower for 8 of 129 structures and as much higher for 1 (by at most 1.2 eV, or 11% of that one's binding against free atoms). It found 6 forms that the first hadn't, and missed 3. With a denser mesh (and a metal one layer thicker) or a wider sheet, the binding per atom of 12 clusters of four against free atoms moved by at most 0.09 eV (2%). Heaped less flat moved by at most 0.11 eV (10% of its mean size), but for one case whose new search missed the lowest heap, by 2.0 eV.", "doubts": ["Some of these results are doubtful; see the notes after them."], "energies_eV": {"heaped less flat, for the whole cluster (positive if flat is lower)": {"r²SCAN+rVV10": 0.9, "RPBE": 0.73, "PBEsol": 0.84}, "binding per atom, against lone adatoms": {"r²SCAN+rVV10": 0.3, "RPBE": 0.24, "PBEsol": 0.33}, "binding of the last atom, against a lone adatom": {"r²SCAN+rVV10": 0.19, "RPBE": 0.13, "PBEsol": 0.22}, "binding per atom, against free atoms": {"r²SCAN+rVV10": 4.64, "RPBE": 3.83, "PBEsol": 4.68}, "binding against two clusters, of 3 and 2 atoms": {"r²SCAN+rVV10": 0.47, "RPBE": 0.34, "PBEsol": 0.46}}, "agreement_on_the_sign": {"heaped less flat, for the whole cluster (positive if flat is lower)": "all 3 methods agree", "binding per atom, against lone adatoms": "all 3 methods agree"}, "structures_in_r²SCAN+rVV10": {"surface_cell_ang": [[11.41, -8.07], [7.61, 10.76]], "flat": {"shape": "planar", "raised_atoms": 0, "distances_between_neighbours_ang": [2.99, 3.01, 3.02, 3.05, 3.1], "each_atom's_nearest_in_the_slab_ang": ["Ta 2.85, Ta 3.01, Ta 3.23", "Ta 2.82, Ta 2.93, Ta 3.19, Ta 3.24", "Ta 2.91, Ta 2.93, Ta 3.24, Ta 3.29", "Ta 2.84, Ta 3.10, Ta 3.26", "Ta 2.90, Ta 2.97, Ta 3.30, Ta 3.30"], "heights_over_the_clean_slab's_highest_atom_but_H_ang": [2.38, 2.32, 2.41, 2.43, 2.43], "largest_move_of_a_slab_atom_but_H_ang": 0.16, "bader_charge_e": -1.3, "atoms'_Hirshfeld_moments_muB": [0.0, 0.0, 0.0, 0.0, 0.0], "moment_of_the_cell_muB": 0.0, "work_function_eV": 4.94, "binding_within_the_cluster_lifted_off_and_frozen_eV": 9.46, "binding_of_that_frozen_cluster_to_the_slab_eV": 13.72, "distance_to_its_periodic_image_ang": 7.2, "atoms_from_its_middle_ang": ["Sn -0.19 -1.82 -0.02", "Sn -3.92 0.95 -0.08", "Sn 2.81 -1.60 0.01", "Sn 2.19 1.32 0.04", "Sn -0.90 1.15 0.04"], "nearest_slab_atoms_ang": ["Ta -4.85 -0.35 -2.40", "Ta 2.91 2.55 -2.43", "Ta -1.03 -3.11 -2.41", "Ta 0.06 2.49 -2.35", "Ta 1.81 -3.00 -2.34", "Ta -2.80 2.46 -2.33", "Ta 3.82 -0.19 -2.35", "Ta -1.95 -0.36 -2.30", "Ta 0.94 -0.24 -2.32", "Ta -5.67 2.39 -2.32", "Ta 4.66 -2.94 -2.29"]}, "heaped": {"shape": "three-dimensional", "raised_atoms": 1, "distances_between_neighbours_ang": [2.95, 2.95, 3.1, 3.15, 3.15, 3.16, 3.17, 3.17], "each_atom's_nearest_in_the_slab_ang": ["Ta 2.76, Ta 3.02", "Ta 2.90, Ta 2.90, Ta 3.22, Ta 3.29", "Ta 2.90, Ta 2.90, Ta 3.21, Ta 3.28", "Ta 2.76, Ta 3.02", "Ta 4.29"], "heights_over_the_clean_slab's_highest_atom_but_H_ang": [2.32, 2.4, 2.39, 2.32, 4.42], "largest_move_of_a_slab_atom_but_H_ang": 0.2, "bader_charge_e": -1.13, "atoms'_Hirshfeld_moments_muB": [0.0, 0.0, 0.0, 0.0, 0.0], "moment_of_the_cell_muB": 0.0, "work_function_eV": 4.66, "binding_within_the_cluster_lifted_off_and_frozen_eV": 11.23, "binding_of_that_frozen_cluster_to_the_slab_eV": 11.06, "distance_to_its_periodic_image_ang": 9.0, "atoms_from_its_middle_ang": ["Sn -1.18 -1.70 -0.45", "Sn 1.95 -1.38 -0.37", "Sn -1.94 1.37 -0.38", "Sn 1.21 1.68 -0.45", "Sn -0.03 0.02 1.65"], "nearest_slab_atoms_ang": ["Ta 2.02 2.85 -2.81", "Ta -2.02 -2.85 -2.81", "Ta -0.88 2.75 -2.70", "Ta -2.89 -0.08 -2.70", "Ta 2.90 0.07 -2.70", "Ta 0.90 -2.75 -2.70", "Ta 0.00 0.00 -2.64", "Ta -3.76 2.66 -2.70", "Ta 3.77 -2.66 -2.70"]}}, "lone_adatom": {"binding_against_the_free_atom_eV": {"r²SCAN+rVV10": 4.33, "RPBE": 3.59, "PBEsol": 4.35}, "in_r²SCAN+rVV10": {"each_atom's_nearest_in_the_slab_ang": ["Ta 2.80, Ta 2.80, Ta 3.15, Ta 3.15"], "heights_over_the_clean_slab's_highest_atom_but_H_ang": [2.19], "largest_move_of_a_slab_atom_but_H_ang": 0.1, "bader_charge_e": -0.36, "atoms'_Hirshfeld_moments_muB": [0.0], "moment_of_the_cell_muB": 0.0, "work_function_eV": 4.95}}, "free_atom's_unpaired_electrons": {"r²SCAN+rVV10": 2.0, "RPBE": 2.0, "PBEsol": 2.0}, "clean_slab_in_r²SCAN+rVV10": {"work_function_eV": 4.99}, "other_runs": "Those of the lone adatom, the clean slab and the other references are in this pair's record of two atoms, and each smaller cluster's in its own.", "notes_on_the_results": {"doubts": ["The program questioned the state or energy of the free atom in PBEsol (fractionally_occupied_shell)."]}, "run_times": ["search for a cluster's structures on the learned potential PET-MAD-S v1.6.0 (101 atoms): 262 s on 8 vCPUs (Intel Xeon).", "search for a cluster's structures on the learned potential PET-OMat-S v1.0.0 (101 atoms): 168 s on 8 vCPUs (Intel Xeon).", "r²SCAN+rVV10 points of a first look at a cluster (first steps chosen on PET-MAD-S v1.6.0, corrected to them), in the DFT code, 10 runs (101 atoms): 391 to 991 s each on 8 vCPUs (AMD EPYC 9755, Intel Xeon).", "r²SCAN+rVV10 points of a first look at a cluster (first steps chosen on PET-OMat-S v1.0.0, corrected to them), in the DFT code, 5 runs (101 atoms): 394 to 751 s each on 8 vCPUs (AMD EPYC 9755, Intel Xeon).", "r²SCAN+rVV10 points that relax a cluster (first steps chosen on PET-OMat-S v1.0.0, corrected to them), in the DFT code (101 atoms): 441 s on 8 vCPUs (AMD EPYC).", "r²SCAN+rVV10 points that relax a cluster, with the search for lower states (first steps chosen on PET-OMat-S v1.0.0, corrected to them), in the DFT code, 2 runs (101 atoms): 2,859 to 3,803 s each on 32 vCPUs (AMD EPYC 9755, Intel Xeon).", "r²SCAN+rVV10 points that relax a cluster, with the search for lower states (first steps chosen on PET-MAD-S v1.6.0, corrected to them), in the DFT code (101 atoms): 3,264 s on 32 vCPUs (AMD EPYC 9755).", "RPBE points that relax a cluster, with the search for lower states (first steps chosen on PET-OMat-S v1.0.0, corrected to them), in the DFT code, 2 runs (101 atoms): 707 to 1,062 s each on 32 vCPUs (AMD EPYC 9755).", "PBEsol points that relax a cluster, with the search for lower states (first steps chosen on PET-OMat-S v1.0.0, corrected to them), in the DFT code, 2 runs (101 atoms): 260 to 286 s each on 32 vCPUs (AMD EPYC).", "r²SCAN+rVV10 single points of a cluster lifted off its slab, with the search for lower states, in the DFT code, 2 runs (5 atoms): 123 to 134 s each on 8 vCPUs (AMD EPYC 9755, Intel Xeon)."]}